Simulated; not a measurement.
{"material": "Pbca PdSe₂(001) on I-42d AgGaS₂(101)", "family": "junctions of semiconductors and insulators", "design": {"substrate": "AgGaS2", "film": "PdSe2", "fit": 1}, "method": "One abrupt interface between two stoichiometric slabs in vacuum, at 0 K, with the film strained to the substrate. Indices are on the axes of each space group's standard setting. Each crystal was relaxed beforehand in r²SCAN+rVV10 in VASP. The learned potential PET-MAD ranked its faces and endings, and with D3 chose the arrangement, and but for magnetic metals and some other magnets set the film's thinning and inner displacements and each slab's far face, which DFT holds as they are. r²SCAN+rVV10 in our DFT code (PAW, 480 eV, dipole correction) relaxed up to 6 Å on each side of the interface, and the same atoms of each slab alone, for up to three pairs of endings. The values are those of the pair with the highest work of separation less the cost of its two cuts, which is the potential's less what the bare slabs gain in DFT. Band edges are those of the unstrained bulk crystals in HSE06, plus any spin–orbit shift, lined up by the atoms' potentials in each slab's middle, and followed to the interface along any field there. The spin–orbit shifts of PdSe₂ are HSE06's own, on that build. They're how far the whole zone's edges move, against the mean potential, when the coupling is turned on. The spin–orbit shifts of AgGaS₂ are from r²SCAN in VASP.", "check_against_measurements": {"summary": "The valence offsets were compared with published measurements on 103 pairs, whatever face was measured, and the conduction offsets on 40, many of them derived from measured gaps. They were 0.91 and 0.93 eV off (root mean square). Half of the valence offsets were within 0.38 eV, but 19 missed by over 1 eV, and the worst by 3.9 eV. Sorted afterwards, those with a face that is said to be made neutral by a partly filled plane, or with a warning of a field, did no better than predicting no change, and those with a gap of over 6 eV were about 1.2 eV off. The work and the dipole are unchecked. About a fifth of the library was added after this comparison: most of its magnets, ordered alloys and semimetals, every crystal of over 24 atoms, and those with Pr, Nd or a noble gas.", "properties": {"valence offset": {"bar": "missed, with a mean error in a change of 0.92 eV, against a bar of 0.35 and 1.76 for predicting no change", "least_change_taken_as_resolved": "0.95 eV"}, "conduction offset": {"bar": "missed, with a mean error in a change of 0.70 eV, against a bar of 0.35 and 1.42 for predicting no change", "least_change_taken_as_resolved": "0.95 eV"}}}, "known_limit": "Our DFT code often warns that a k-mesh, which is shifted off Γ, lacks the crystal's symmetry. For 107 bulk crystals with that warning, the HSE06 gaps were within 0.1 eV of VASP's. Its effect on the slabs is untested.", "warnings": ["Nothing tests how far the two crystals would react in time, or whether this interface could be grown. Other faces, endings or oxygen contents can give very different values."], "caution": "Some of these results are doubtful; see the notes after them.", "substrate": {"formula": "AgGaS2", "space_group": "I-42d", "lattice_lengths_A": [5.735, 5.735, 10.313], "face": "(101)", "cells_in_the_ending": 1, "outer_planes_before_relaxing": "Ag, S at 0.6 Å, Ag at 1.3 Å, S at 2.1 Å", "on_the_relaxed_bare_face": "each element's outermost atom lies at a depth of 0.0 Å for S, 0.4 Å for Ag and 2.0 Å for Ga", "hse06_gap_eV": 2.27, "r2scan_rvv10_gap_without_spin_orbit_coupling_eV": 1.56, "spin_orbit_coupling_included": true, "bare_ionisation_energy_eV": 6.22, "bare_electron_affinity_eV": 3.95}, "film": {"formula": "PdSe2", "space_group": "Pbca", "lattice_lengths_A": [5.777, 5.901, 7.745], "face": "(001)", "cells_in_the_ending": 1, "outer_planes_before_relaxing": "Se₂, Pd₂ at 0.7 Å, Se₂ at 1.4 Å", "on_the_relaxed_bare_face": "each element's outermost atom lies at a depth of 0.0 Å for Se and 0.8 Å for Pd", "note": "The lattice lengths are the unstrained crystal's, and the bare levels the strained film's.", "hse06_gap_eV": 0.6, "r2scan_rvv10_gap_without_spin_orbit_coupling_eV": 0.07, "spin_orbit_coupling_included": true, "bare_ionisation_energy_eV": 5.06, "bare_electron_affinity_eV": 4.46}, "fit": "2 cells of PdSe₂(001) on 2 of AgGaS₂(101), with [100] along [010], in 67.7 Å² and 152 atoms; the film is strained by +0.0% and −0.7% in the plane and +1.0% along its normal", "values": {"valence_offset_eV": 0.83, "conduction_offset_eV": -0.84, "work_of_separation_J_per_m2": 0.38, "shortest_distance_across_A": 2.76, "interface_dipole_eV": -0.33, "alignment": "straddling (type I), with the lower conduction edge in PdSe₂ and the higher valence edge in PdSe₂"}, "standard_errors": {}, "definitions": {"valence_offset_eV": "The film's valence edge less the substrate's.", "conduction_offset_eV": "The film's conduction edge less the substrate's.", "work_of_separation_J_per_m2": "The energy to part the interface into two relaxed slabs, with the film still strained.", "shortest_distance_across_A": "The shortest distance between an atom of the substrate and one of the film.", "interface_dipole_eV": "How far joining raises the film's levels against the substrate's, from where a common vacuum level puts them."}, "search": ["the learned potential PET-MAD, with D3's dispersion, relaxed 32 placings of 2 pairs of endings, and has a work of separation of 0.40 J/m² for this one", "AgGaS₂ ends, before relaxing and in one cell of its face, in Ag, S at 0.6 Å, Ag at 1.3 Å, S at 2.1 Å", "PdSe₂ ends, before relaxing and in one cell of its face, in Se₂, Pd₂ at 0.7 Å, Se₂ at 1.4 Å"], "other_endings": ["in the same DFT with AgGaS₂ ending in S, Ga at 0.4 Å, S at 1.1 Å, Ga at 1.7 Å, which ranks 0.11 J/m² behind: valence offset +1.00 eV, conduction offset −0.68 eV, dipole −0.53 eV and work of separation 0.27 J/m², with a bare ionisation energy of 6.58 eV for AgGaS₂ and Se–Ga nearest across (its joined cell's furthest atom, of Ga, moved 0.85 Å)"], "bonding": "shortest distance across 2.76 Å (Se–Ag, the film's atom first); contacts within 1.17 times their covalent radii and 0.7 Å of both atoms' shortest: Se–Ag 3.0 per nm² at 2.76–2.81 Å, Pd–Ag 1.5 per nm² at 2.92 Å", "structure": {"cell_A": [[5.735, 0.0, 0.0], [0.0, 11.8, 0.0], [0.0, 0.0, 60.48]], "symbols": "S Ga S Ga S Ag S Ag S Ga S Ga S Ag S Ag S Ga S Ga S Ag S Ag S Ga S Ga S Ag S Ag S Ga S Ga S Ag S Ag S Ga S Ga S Ag S Ag S Ga S Ga S Ag S Ag S Ga S Ga S Ag S Ag S Ga S Ga S Ag S Ag S Ga S Ga S Ag S Ag Se Se Pd Pd Se Se Se Se Pd Pd Se Se Se Se Pd Pd Se Se Se Se Pd Pd Se Se Se Se Pd Pd Se Se Se Se Pd Pd Se Se Se Se Pd Pd Se Se Se Se Pd Pd Se Se Se Se Pd Pd Se Se Se Se Pd Pd Se Se Se Se Pd Pd Se Se Se Se Pd Pd Se Se", "substrate_atoms": 80, "positions_from_the_learned_potential_A": [[4.38, 3.41, 6.76], [5.39, 5.06, 7.77], [1.59, 1.16, 7.56], [2.87, 2.86, 8.33], [1.55, 4.71, 8.89], [0.13, 0.82, 9.6], [4.06, 2.48, 10.27], [5.73, 4.29, 10.86], [1.43, 0.33, 11.72], [2.87, 2.05, 12.15], [1.65, 3.87, 12.78], [2.87, 5.69, 13.41], [4.3, 1.51, 13.84], [5.73, 3.44, 14.66], [4.08, 5.26, 15.29], [2.87, 1.19, 15.91], [1.43, 3.12, 16.73], [2.87, 4.83, 17.16], [4.52, 0.76, 17.79], [5.73, 2.58, 18.42], [4.3, 4.3, 18.85], [2.87, 0.33, 19.67], [1.22, 2.15, 20.3], [2.87, 3.97, 20.92], [4.3, 0.0, 21.74], [5.73, 1.72, 22.18], [4.52, 3.54, 22.8], [5.73, 5.37, 23.43], [1.43, 1.18, 23.87], [2.87, 3.11, 24.68], [1.22, 4.94, 25.31], [5.72, 0.86, 25.93], [4.28, 2.78, 26.76], [0.02, 4.47, 27.19], [1.64, 0.39, 27.77], [2.9, 2.17, 28.49], [1.51, 3.99, 28.87], [5.48, 0.32, 29.37], [3.68, 1.58, 30.48], [5.6, 3.07, 30.36], [1.52, 9.31, 6.76], [2.53, 10.96, 7.77], [4.46, 7.06, 7.56], [0.01, 8.76, 8.33], [4.42, 10.61, 8.89], [2.99, 6.72, 9.6], [1.19, 8.38, 10.27], [2.86, 10.19, 10.86], [4.3, 6.23, 11.72], [5.73, 7.95, 12.15], [4.52, 9.77, 12.78], [5.73, 11.59, 13.41], [1.43, 7.41, 13.84], [2.87, 9.34, 14.66], [1.22, 11.16, 15.29], [5.73, 7.09, 15.91], [4.3, 9.02, 16.73], [5.73, 10.73, 17.16], [1.65, 6.66, 17.79], [2.87, 8.48, 18.42], [1.43, 10.2, 18.85], [5.73, 6.23, 19.67], [4.08, 8.05, 20.3], [5.73, 9.87, 20.92], [1.43, 5.9, 21.74], [2.87, 7.62, 22.18], [1.65, 9.44, 22.8], [2.87, 11.27, 23.43], [4.3, 7.08, 23.87], [5.73, 9.01, 24.68], [4.08, 10.84, 25.31], [2.95, 6.68, 26.0], [1.48, 8.65, 26.67], [2.88, 10.36, 27.19], [4.62, 6.33, 27.86], [0.14, 8.2, 28.45], [4.35, 9.86, 28.86], [2.7, 6.21, 29.36], [1.13, 7.75, 30.39], [3.2, 8.95, 30.93], [4.17, 5.71, 53.71], [2.55, 2.76, 53.72], [1.95, 0.52, 52.92], [4.77, 3.47, 52.92], [5.42, 1.2, 52.25], [1.3, 4.15, 52.25], [2.55, 1.14, 49.88], [4.16, 4.09, 49.88], [4.79, 0.44, 49.16], [1.93, 3.4, 49.16], [1.29, 5.66, 48.42], [5.43, 2.71, 48.42], [4.16, 5.67, 45.99], [2.56, 2.72, 45.99], [1.92, 0.45, 45.25], [4.79, 3.4, 45.26], [5.43, 1.14, 44.51], [1.29, 4.09, 44.51], [2.56, 1.13, 42.08], [4.16, 4.08, 42.08], [4.79, 0.44, 41.33], [1.93, 3.4, 41.34], [1.29, 5.66, 40.6], [5.43, 2.71, 40.6], [4.16, 5.67, 38.17], [2.56, 2.72, 38.17], [1.92, 0.45, 37.43], [4.79, 3.4, 37.43], [5.42, 1.15, 36.71], [1.29, 4.1, 36.72], [2.54, 1.12, 34.36], [4.18, 4.2, 34.42], [4.79, 0.47, 33.66], [1.94, 3.44, 33.81], [1.29, 5.62, 32.9], [5.49, 2.74, 33.08], [4.17, 11.61, 53.71], [2.55, 8.66, 53.72], [1.95, 6.42, 52.92], [4.77, 9.37, 52.92], [5.42, 7.1, 52.25], [1.3, 10.05, 52.25], [2.55, 7.04, 49.88], [4.16, 9.99, 49.88], [4.79, 6.34, 49.16], [1.93, 9.3, 49.16], [1.29, 11.56, 48.42], [5.43, 8.61, 48.42], [4.16, 11.57, 45.99], [2.56, 8.62, 45.99], [1.92, 6.35, 45.25], [4.79, 9.3, 45.26], [5.43, 7.04, 44.51], [1.29, 9.99, 44.51], [2.56, 7.03, 42.08], [4.16, 9.98, 42.08], [4.79, 6.34, 41.33], [1.93, 9.3, 41.34], [1.29, 11.56, 40.6], [5.43, 8.61, 40.6], [4.16, 11.57, 38.17], [2.56, 8.62, 38.17], [1.92, 6.35, 37.43], [4.79, 9.3, 37.43], [5.42, 7.05, 36.71], [1.29, 9.99, 36.71], [2.54, 7.12, 34.25], [4.11, 10.0, 34.29], [4.8, 6.41, 33.58], [1.87, 9.37, 33.47], [1.26, 11.64, 32.79], [5.32, 8.65, 32.71]], "relaxed_positions_A": [[4.38, 3.41, 6.76], [5.39, 5.06, 7.77], [1.59, 1.16, 7.56], [2.87, 2.86, 8.33], [1.55, 4.71, 8.89], [0.13, 0.82, 9.6], [4.06, 2.48, 10.27], [5.73, 4.29, 10.86], [1.43, 0.33, 11.72], [2.87, 2.05, 12.15], [1.65, 3.87, 12.78], [2.87, 5.69, 13.41], [4.3, 1.51, 13.84], [5.73, 3.44, 14.66], [4.08, 5.26, 15.29], [2.87, 1.19, 15.91], [1.43, 3.12, 16.73], [2.87, 4.83, 17.16], [4.52, 0.76, 17.79], [5.73, 2.58, 18.42], [4.3, 4.3, 18.85], [2.87, 0.33, 19.67], [1.22, 2.15, 20.3], [2.87, 3.97, 20.92], [4.3, 0.0, 21.74], [5.73, 1.72, 22.18], [4.52, 3.54, 22.8], [5.73, 5.37, 23.43], [1.43, 1.18, 23.87], [2.87, 3.11, 24.68], [1.22, 4.94, 25.31], [5.72, 0.86, 25.93], [4.29, 2.78, 26.77], [0.02, 4.47, 27.19], [1.64, 0.39, 27.78], [2.9, 2.17, 28.5], [1.5, 3.99, 28.88], [5.51, 0.31, 29.4], [3.67, 1.57, 30.49], [5.59, 3.05, 30.33], [1.52, 9.31, 6.76], [2.53, 10.96, 7.77], [4.46, 7.06, 7.56], [0.01, 8.76, 8.33], [4.42, 10.61, 8.89], [2.99, 6.72, 9.6], [1.19, 8.38, 10.27], [2.86, 10.19, 10.86], [4.3, 6.23, 11.72], [5.73, 7.95, 12.15], [4.52, 9.77, 12.78], [5.73, 11.59, 13.41], [1.43, 7.41, 13.84], [2.87, 9.34, 14.66], [1.22, 11.16, 15.29], [5.73, 7.09, 15.91], [4.3, 9.02, 16.73], [5.73, 10.73, 17.16], [1.65, 6.66, 17.79], [2.87, 8.48, 18.42], [1.43, 10.2, 18.85], [5.73, 6.23, 19.67], [4.08, 8.05, 20.3], [5.73, 9.87, 20.92], [1.43, 5.9, 21.74], [2.87, 7.62, 22.18], [1.65, 9.44, 22.8], [2.87, 11.27, 23.43], [4.3, 7.08, 23.87], [5.73, 9.01, 24.68], [4.08, 10.84, 25.31], [2.95, 6.68, 25.99], [1.49, 8.65, 26.69], [2.88, 10.37, 27.19], [4.62, 6.33, 27.85], [0.14, 8.19, 28.45], [4.37, 9.87, 28.86], [2.73, 6.2, 29.37], [1.13, 7.73, 30.39], [3.19, 8.97, 30.89], [4.16, 5.72, 53.74], [2.54, 2.77, 53.74], [1.94, 0.52, 52.95], [4.76, 3.48, 52.95], [5.41, 1.21, 52.28], [1.29, 4.15, 52.28], [2.55, 1.14, 49.9], [4.15, 4.09, 49.9], [4.78, 0.45, 49.18], [1.92, 3.4, 49.18], [1.28, 5.66, 48.45], [5.42, 2.71, 48.45], [4.15, 5.67, 46.01], [2.55, 2.72, 46.01], [1.92, 0.45, 45.28], [4.78, 3.41, 45.28], [5.42, 1.14, 44.54], [1.28, 4.09, 44.54], [2.55, 1.13, 42.1], [4.15, 4.08, 42.1], [4.78, 0.45, 41.36], [1.92, 3.4, 41.36], [1.28, 5.66, 40.62], [5.42, 2.71, 40.62], [4.15, 5.67, 38.19], [2.55, 2.72, 38.19], [1.92, 0.45, 37.46], [4.78, 3.41, 37.46], [5.42, 1.16, 36.73], [1.28, 4.11, 36.73], [2.53, 1.13, 34.35], [4.17, 4.21, 34.44], [4.78, 0.47, 33.65], [1.94, 3.44, 33.81], [1.28, 5.62, 32.9], [5.48, 2.75, 33.07], [4.16, 11.62, 53.74], [2.54, 8.67, 53.74], [1.94, 6.42, 52.95], [4.76, 9.38, 52.95], [5.41, 7.11, 52.28], [1.29, 10.05, 52.28], [2.55, 7.04, 49.9], [4.15, 9.99, 49.9], [4.78, 6.35, 49.18], [1.92, 9.3, 49.18], [1.28, 11.56, 48.45], [5.42, 8.61, 48.45], [4.15, 11.57, 46.01], [2.55, 8.62, 46.01], [1.92, 6.35, 45.28], [4.78, 9.31, 45.28], [5.42, 7.04, 44.54], [1.28, 9.99, 44.54], [2.55, 7.03, 42.1], [4.15, 9.98, 42.1], [4.78, 6.35, 41.36], [1.92, 9.3, 41.36], [1.28, 11.56, 40.62], [5.42, 8.61, 40.62], [4.15, 11.57, 38.19], [2.55, 8.62, 38.19], [1.92, 6.35, 37.46], [4.78, 9.31, 37.46], [5.42, 7.06, 36.72], [1.28, 10.01, 36.72], [2.53, 7.13, 34.24], [4.08, 10.02, 34.28], [4.79, 6.41, 33.58], [1.86, 9.37, 33.45], [1.25, 11.63, 32.77], [5.33, 8.64, 32.68]], "largest_force_eV_per_A": 0.027}, "notes_on_the_results": {"warnings": ["The comparison with measurements had no search of the whole zone, and took every spin–orbit shift from r²SCAN, so it doesn't test how the edges of PdSe₂ are found here."]}, "run_times": ["structure search with the learned potential PET-MAD and D3 (152 atoms): 287 s on 16 vCPUs (AMD EPYC).", "r²SCAN+rVV10 potentials and edges of a bulk crystal in our DFT code, 2 runs (8 to 12 atoms): 6 to 7 s each on 16 vCPUs (AMD EPYC).", "HSE06 band edges of a bulk crystal in our DFT code, 2 runs (8 to 12 atoms): 11 to 19 s each on 16 vCPUs (AMD EPYC).", "r²SCAN+rVV10 relaxation of a slab in our DFT code, 5 runs (72 to 152 atoms): 75 to 1,031 s each on 16 vCPUs (AMD EPYC, Intel Xeon).", "r²SCAN+rVV10 single point of a slab in our DFT code, 5 runs (72 to 152 atoms): 61 to 504 s each on 16 vCPUs (AMD EPYC, Intel Xeon).", "HSE06 band edges of AgGaS₂, at listed points and over the zone, in our DFT code (8 atoms): 19 s on 16 vCPUs (Intel Xeon).", "HSE06 band edges of PdSe₂, at listed points and over the zone, in our DFT code (12 atoms): 21 s on 16 vCPUs (AMD EPYC).", "HSE06 band edges of PdSe₂ over the zone, without and with spin–orbit coupling, each started from r²SCAN, in our DFT code (12 atoms): 339 s on 16 vCPUs (Intel Xeon)."]}